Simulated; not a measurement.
{"material": "amorphous Al₆₃Si₃₇ oxynitride with 37% N", "family": "silicate, aluminate and oxynitride glasses", "design": {"Al": 63, "Mg": 0, "Sr": 0, "La": 0, "Y": 0, "Sc": 0, "Ta": 0, "Ti": 0, "nitrogen": 37}, "nominal_atomic_percent": {"Al": 26.01, "Si": 15.28, "O": 36.99, "N": 21.72}, "method": "One small cell of this glass, which a learned potential quenched from the melt. r²SCAN in the DFT code relaxed the atoms without spin, in a cell whose volume the potential had set, and HSE06 was run on the result. A gap lies between a cell's highest filled and lowest empty levels at Γ, so tail and defect states count. The formation energy is from the elements' crystals and O₂ and N₂ molecules, with no correction. The quench is many orders of magnitude faster than any real melt's, and the glass has no hydrogen or pores, so a deposited film may be denser or lighter. This composition may crystallise, unmix or lose nitrogen when it is really melted.", "check_against_measurements": "None of these values has been checked against measurements.", "atoms_in_the_cell": {"Al": 21, "N": 17, "O": 30, "Si": 12}, "shows_crystalline_order": false, "formation_energy_ev_per_atom": -2.313, "r2scan_gap_ev": 3.532, "hse06_gap_ev": 4.442, "relaxation": {"converged": true, "steps": 5, "energy_change_ev": -0.08, "largest_force_left_ev_per_angstrom": 0.01}, "structure_from_the_learned_potential": {"cubic_cell_side_angstrom": 9.755, "positions_angstrom": {"Al": [[2.337, 7.471, 0.317], [8.056, 9.422, 7.596], [9.463, 4.397, 6.167], [4.613, 0.48, 0.008], [5.426, 6.246, 2.092], [5.557, 0.163, 7.046], [8.765, 2.107, 0.399], [8.208, 6.105, 8.145], [6.64, 2.093, 2.556], [3.751, 1.364, 2.248], [5.571, 7.424, 9.021], [5.788, 8.569, 4.928], [1.269, 0.874, 3.693], [0.335, 7.54, 6.002], [2.745, 4.496, 5.546], [1.369, 9.372, 7.704], [2.108, 2.437, 9.311], [9.199, 8.576, 0.165], [6.15, 8.796, 2.172], [7.063, 4.535, 4.158], [9.564, 3.456, 3.065]], "N": [[0.11, 5.196, 2.241], [5.808, 3.691, 7.286], [6.249, 2.893, 4.139], [4.842, 7.864, 3.264], [3.99, 5.653, 6.324], [1.292, 3.623, 6.253], [3.373, 3.738, 8.735], [5.573, 0.791, 1.749], [3.782, 6.874, 8.713], [7.021, 5.453, 2.548], [1.937, 1.308, 7.875], [8.726, 7.718, 1.712], [0.07, 7.335, 4.21], [2.118, 7.285, 2.227], [0.536, 3.126, 0.225], [1.764, 5.703, 9.73], [3.685, 2.78, 6.014]], "O": [[3.67, 8.757, 0.912], [2.017, 5.459, 4.283], [6.375, 6.182, 7.957], [1.142, 8.552, 9.316], [3.235, 1.547, 0.621], [8.2, 7.85, 8.631], [4.348, 5.357, 1.047], [2.795, 0.073, 3.07], [9.387, 6.121, 6.783], [5.17, 0.645, 5.234], [7.244, 8.724, 3.637], [9.613, 9.065, 6.814], [8.708, 5.52, 0.088], [4.695, 1.409, 8.119], [6.103, 7.471, 0.944], [6.557, 5.62, 5.42], [3.815, 2.471, 3.508], [1.61, 0.87, 5.378], [8.772, 4.098, 4.549], [5.64, 9.144, 8.732], [2.007, 7.806, 6.768], [6.892, 8.843, 6.354], [4.517, 8.314, 6.389], [7.279, 2.778, 9.484], [8.748, 0.458, 9.479], [9.591, 0.091, 3.158], [8.32, 4.034, 7.461], [8.292, 2.493, 2.133], [7.271, 1.35, 7.299], [1.182, 2.48, 3.133]], "Si": [[4.82, 2.213, 4.755], [4.343, 2.945, 7.634], [1.969, 2.091, 6.371], [3.344, 8.352, 2.546], [3.384, 5.252, 9.469], [8.362, 6.045, 1.729], [5.643, 5.293, 6.69], [8.887, 8.421, 3.269], [3.532, 7.148, 6.996], [7.199, 2.903, 7.887], [0.519, 4.771, 0.527], [1.15, 6.339, 3.249]]}}, "structure_relaxed_by_dft": {"cubic_cell_side_angstrom": 9.755, "positions_angstrom": {"Al": [[2.333, 7.482, 0.335], [8.061, 9.425, 7.579], [9.461, 4.38, 6.165], [4.632, 0.499, 0.012], [5.429, 6.24, 2.081], [5.559, 0.177, 7.047], [8.759, 2.118, 0.397], [8.216, 6.086, 8.143], [6.651, 2.098, 2.58], [3.754, 1.374, 2.258], [5.576, 7.433, 9.023], [5.774, 8.584, 4.921], [1.281, 0.884, 3.692], [0.332, 7.521, 5.997], [2.727, 4.489, 5.57], [1.366, 9.356, 7.69], [2.102, 2.432, 9.308], [9.203, 8.574, 0.15], [6.123, 8.798, 2.175], [7.08, 4.54, 4.164], [9.577, 3.455, 3.057]], "N": [[0.12, 5.195, 2.24], [5.809, 3.694, 7.293], [6.226, 2.919, 4.136], [4.844, 7.86, 3.26], [3.997, 5.649, 6.322], [1.286, 3.603, 6.262], [3.375, 3.732, 8.756], [5.581, 0.802, 1.756], [3.793, 6.879, 8.71], [7.026, 5.462, 2.555], [1.921, 1.29, 7.884], [8.737, 7.722, 1.696], [0.033, 7.323, 4.21], [2.1, 7.291, 2.241], [0.529, 3.132, 0.207], [1.764, 5.716, 9.733], [3.679, 2.771, 6.03]], "O": [[3.679, 8.735, 0.91], [2.001, 5.478, 4.319], [6.38, 6.19, 7.951], [1.144, 8.55, 9.308], [3.24, 1.54, 0.627], [8.203, 7.848, 8.616], [4.325, 5.361, 1.064], [2.807, 0.073, 3.06], [9.391, 6.106, 6.784], [5.182, 0.658, 5.239], [7.244, 8.748, 3.62], [9.615, 9.056, 6.797], [8.719, 5.514, 0.092], [4.71, 1.428, 8.126], [6.106, 7.473, 0.944], [6.568, 5.63, 5.424], [3.796, 2.463, 3.529], [1.625, 0.863, 5.369], [8.781, 4.096, 4.536], [5.645, 9.154, 8.73], [2.002, 7.772, 6.756], [6.881, 8.837, 6.347], [4.505, 8.327, 6.394], [7.277, 2.78, 9.483], [8.75, 0.458, 9.476], [9.608, 0.082, 3.148], [8.316, 4.026, 7.46], [8.295, 2.485, 2.136], [7.278, 1.345, 7.293], [1.182, 2.471, 3.097]], "Si": [[4.803, 2.22, 4.767], [4.335, 2.961, 7.64], [1.967, 2.073, 6.375], [3.339, 8.351, 2.54], [3.379, 5.259, 9.469], [8.371, 6.044, 1.732], [5.647, 5.288, 6.691], [8.884, 8.425, 3.257], [3.535, 7.147, 6.99], [7.197, 2.897, 7.887], [0.527, 4.77, 0.521], [1.142, 6.338, 3.266]]}}, "run_times": ["a learned potential's quench at 7 K/ps in LAMMPS, 4 melts to a run, 4 runs (402 atoms): 4,889 to 5,188 s each on 4 vCPUs (AMD EPYC).", "a learned potential's quench of 6 small cells in LAMMPS (80 atoms): 281 s on 4 vCPUs (AMD EPYC).", "r²SCAN relaxation, 6 runs (80 to 82 atoms): 16 to 31 s each on 16 vCPUs (AMD EPYC, Intel Xeon).", "r²SCAN single point, 6 runs (80 to 82 atoms): 5 to 14 s each on 16 vCPUs (AMD EPYC, Intel Xeon).", "HSE06 single point, 6 runs (80 to 82 atoms): 11 to 37 s each on 16 vCPUs (AMD EPYC, Intel Xeon)."]}